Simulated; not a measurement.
{"formula": "Nb12RhAu3", "space_group": "Pmmm", "property": "orbital make-up of the electronic states", "method": {"name": "r²SCAN, with Löwdin's projections of the states", "program": "our DFT code", "known_error": "In our tests on 61 crystals, our DFT code and VASP agreed within 0.05 eV on a centre and 1 point on a share nine times in ten, but another choice of orbitals often changes a share by 10 to 60% of itself, and typically moves a centre by 0.1 eV, or by 0.3 for an early metal's d and 0.7 for a metal's p."}, "notes": ["Our DFT code projects the states on free atoms' orbitals, made orthogonal by Löwdin's method, and our own script averages over energy, so counts and shares are approximate.", "A shell's centre is the mean energy of the middle 80% of its filled states, over all its element's atoms, and its marks are the means around their 10% and 90% points. Its count includes its share of the bonds, so a formally empty shell has one too.", "Energies are from the Fermi level, and states are counted down to −12 eV, or −17 for Nb 4d. A shell may have gaps between its marks, so its centre is a mean and needn't be a level. Weight in a distant band can pull a mark far out, and the centre too.", "Densities of states are of both spins, and are converged to about 5%, except beside narrow peaks and in dips. Those at the Fermi level are averaged over about 0.1 eV, so beside a steep edge they take in its tail.", "The rest of the states lies in shells that aren't named, such as most elements' outer s, or in no orbital, as between the atoms. Most metals' empty p shells aren't projected on, so their neighbours' counts and shares take in part of that weight.", "These states are calculated without spin–orbit coupling, which would split Au 5d."], "structure": {"cell": {"a": 5.195, "b": 5.201, "c": 10.41}, "sites": [["Nb", "2i", 0.255, 0, 0], ["Nb", "2j", 0.25, 0, 0.5], ["Nb", "2r", 0, 0.5, 0.1209], ["Nb", "2r", 0, 0.5, 0.3735], ["Nb", "4v", 0.5, 0.2535, 0.2467], ["Rh", "1f", 0.5, 0.5, 0], ["Au", "1h", 0.5, 0.5, 0.5], ["Au", "2q", 0, 0, 0.249]], "relaxed_in": "r²SCAN", "starting_structure": "a guess, made by putting other elements into another crystal's structure, and relaxing or resizing it with learned potentials"}, "values": {"filled_shells": {"Nb 4d": {"electrons_per_atom": 4.3, "centre_eV": -2.11, "lower_mark_eV": -5.0, "upper_mark_eV": -0.5}, "Rh 4d": {"electrons_per_atom": 8.1, "centre_eV": -3.27, "lower_mark_eV": -4.1, "upper_mark_eV": -1.4}, "Au 5d": {"electrons_per_atom": 9.4, "centre_eV": -5.75, "lower_mark_eV": -6.1, "upper_mark_eV": -4.0}}, "states_at_the_fermi_level_per_eV_per_atom": 1.32, "mean_states_per_eV_per_atom_in_ranges_from_the_fermi_level": {"−1.5 to 0 eV": 0.9, "−0.3 to 0 eV": 0.84, "0 to 0.3 eV": 1.36, "0 to 1.5 eV": 0.82}, "shares_at_the_fermi_level_percent": {"Nb 4d": 85, "Au 5d": 4, "Rh 4d": 3, "the rest": 8}, "states_at_the_fermi_level_per_eV_per_atom_of_its_element": {"Nb 4d": 1.49, "Rh 4d": 0.58, "Au 5d": 0.32}}, "ground_state": {"method": "r²SCAN", "program": "our DFT code", "energy_above_hull_meV_per_atom": 4, "magnetic_order": "none"}, "notes_on_the_results": {"notes": ["Within 1.5 eV of the Fermi level the density of states, per eV and atom and averaged over about 0.1 eV, is highest (1.41) at +0.05 eV. It stays above half of that from −0.18 to +0.88 eV. Within 1.5 eV of the Fermi level it is lowest (0.40) at +1.15 eV."]}, "run_times": {"this_property": ["Our DFT code, r²SCAN single point with density of states (16 atoms, 196 k-points, 1,183-point k-mesh for the density of states): 51 s on 16 vCPUs (AMD EPYC)."]}}